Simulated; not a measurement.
{"material": "Fdd2 Sr₃As₄(010) on P2₁/m V₂O₅(001)", "family": "junctions of semiconductors and insulators", "design": {"substrate": "V2O5", "film": "Sr3As4", "fit": 1}, "method": "One abrupt interface between two stoichiometric slabs in vacuum, at 0 K, with the film strained to the substrate. Indices are on the axes of each space group's standard setting. Each crystal was relaxed beforehand in r²SCAN+rVV10 in VASP. The learned potential PET-MAD ranked its faces and endings, and with D3 chose the arrangement, and but for magnetic metals and some other magnets set the film's thinning and inner displacements and each slab's far face, which DFT holds as they are. r²SCAN+rVV10 in our DFT code (PAW, 480 eV, dipole correction) relaxed up to 6 Å on each side of the interface, and the same atoms of each slab alone, for up to three pairs of endings. The values are those of the pair with the highest work of separation less the cost of its two cuts, which is the potential's less what the bare slabs gain in DFT. Band edges are those of the unstrained bulk crystals in HSE06, plus any spin–orbit shift from r²SCAN in VASP, lined up by the atoms' potentials in each slab's middle, and followed to the interface along any field there.", "check_against_measurements": {"summary": "The valence offsets were compared with published measurements on 103 pairs, whatever face was measured, and the conduction offsets on 40, many of them derived from measured gaps. They were 0.91 and 0.93 eV off (root mean square). Half of the valence offsets were within 0.38 eV, but 19 missed by over 1 eV, and the worst by 3.9 eV. Sorted afterwards, those with a face that is said to be made neutral by a partly filled plane, or with a warning of a field, did no better than predicting no change, and those with a gap of over 6 eV were about 1.2 eV off. The work and the dipole are unchecked. About a fifth of the library was added after this comparison: most of its magnets, ordered alloys and semimetals, every crystal of over 24 atoms, and those with Pr, Nd or a noble gas.", "properties": {"valence offset": {"bar": "missed, with a mean error in a change of 0.92 eV, against a bar of 0.35 and 1.76 for predicting no change", "least_change_taken_as_resolved": "0.95 eV"}, "conduction offset": {"bar": "missed, with a mean error in a change of 0.70 eV, against a bar of 0.35 and 1.42 for predicting no change", "least_change_taken_as_resolved": "0.95 eV"}}}, "known_limit": "Our DFT code often warns that a k-mesh, which is shifted off Γ, lacks the crystal's symmetry. For 107 bulk crystals with that warning, the HSE06 gaps were within 0.1 eV of VASP's. Its effect on the slabs is untested.", "warnings": ["Nothing tests how far the two crystals would react in time, or whether this interface could be grown. Other faces, endings or oxygen contents can give very different values."], "caution": "Some of these results are doubtful; see the notes after them.", "substrate": {"formula": "V2O5", "space_group": "P2_1/m", "lattice_lengths_A": [6.248, 3.549, 6.996], "face": "(001)", "cells_in_the_ending": 1, "outer_planes_before_relaxing": "O, VO at 1.5 Å, O₂ at 2.2 Å, V at 2.8 Å", "on_the_relaxed_bare_face": "each element's outermost atom lies at a depth of 0.0 Å for O and 1.5 Å for V", "hse06_gap_eV": 2.83, "r2scan_rvv10_gap_without_spin_orbit_coupling_eV": 1.75, "spin_orbit_coupling_included": false, "bare_ionisation_energy_eV": 9.77, "bare_electron_affinity_eV": 6.94}, "film": {"formula": "Sr3As4", "space_group": "Fdd2", "lattice_lengths_A": [14.872, 17.891, 5.984], "face": "(010)", "cells_in_the_ending": 1, "outer_planes_before_relaxing": "SrAs, SrAs₂ at 1.5 Å, SrAs at 2.9 Å", "on_the_relaxed_bare_face": "each element's outermost atom lies at a depth of 0.0 Å for As and 0.0 Å for Sr", "note": "The lattice lengths are the unstrained crystal's, and the bare levels the strained film's.", "hse06_gap_eV": 1.13, "r2scan_rvv10_gap_without_spin_orbit_coupling_eV": 0.83, "spin_orbit_coupling_included": true, "bare_ionisation_energy_eV": 3.78, "bare_electron_affinity_eV": 2.65}, "fit": "2 cells of Sr₃As₄(010) on 4 of V₂O₅(001), with [001] along [100], in 88.7 Å² and 238 atoms; the film is strained by +4.4% and −4.5% in the plane and +0.4% along its normal", "values": {"valence_offset_eV": 2.04, "conduction_offset_eV": 0.34, "work_of_separation_J_per_m2": 1.74, "shortest_distance_across_A": 1.85, "interface_dipole_eV": -3.95, "alignment": "staggered (type II), with the lower conduction edge in V₂O₅ and the higher valence edge in Sr₃As₄"}, "standard_errors": {}, "definitions": {"valence_offset_eV": "The film's valence edge less the substrate's.", "conduction_offset_eV": "The film's conduction edge less the substrate's.", "work_of_separation_J_per_m2": "The energy to part the interface into two relaxed slabs, with the film still strained.", "shortest_distance_across_A": "The shortest distance between an atom of the substrate and one of the film.", "interface_dipole_eV": "How far joining raises the film's levels against the substrate's, from where a common vacuum level puts them."}, "search": ["the learned potential PET-MAD, with D3's dispersion, relaxed 32 placings, and has a work of separation of 1.85 J/m² for this one", "V₂O₅ ends, before relaxing and in one cell of its face, in O, VO at 1.5 Å, O₂ at 2.2 Å, V at 2.8 Å", "Sr₃As₄ ends, before relaxing and in one cell of its face, in SrAs, SrAs₂ at 1.5 Å, SrAs at 2.9 Å"], "other_endings": [], "bonding": "shortest distance across 1.85 Å (As–O, the film's atom first); contacts within 1.17 times their covalent radii and 0.7 Å of both atoms' shortest: As–O 1.1 per nm² at 1.85 Å, Sr–O 25.9 per nm² at 2.39–2.91 Å, Sr–V 4.5 per nm² at 3.06–3.17 Å", "structure": {"cell_A": [[0.0, 6.248, 0.0], [-14.196, 0.0, 0.0], [0.0, 0.0, 56.0]], "symbols": "O O V O O V O O V O O V O O O O V O O V O O V O O V O O O O V O O V O O V O O V O O O O V O O V O O V O O V O O O O V O O V O O V O O V O O O O V O O V O O V O O V O O O O V O O V O O V O O V O O O O V O O V O O V O O V O O O O V O O V O O V O O V O O O O V O O V O O V O O V O O O O V O O V O O V O O V O O O O V O O V O O V O O V O O Sr As As Sr As As Sr Sr As As Sr As As Sr Sr As As Sr As As Sr Sr As As Sr As As Sr Sr As As Sr As As Sr Sr As As Sr As As Sr Sr As As Sr As As Sr Sr As As Sr As As Sr Sr As As Sr As As Sr Sr As As Sr As As Sr", "substrate_atoms": 168, "positions_from_the_learned_potential_A": [[-7.98, 1.88, 6.63], [-7.99, 5.88, 8.01], [-7.98, 1.48, 8.13], [-9.76, 1.51, 8.74], [-7.99, 3.38, 8.87], [-7.99, 4.91, 9.43], [-9.76, 5.21, 9.89], [-7.99, 0.82, 10.37], [-9.76, 1.13, 10.82], [-9.76, 2.66, 11.35], [-7.99, 4.53, 11.52], [-9.76, 4.57, 12.12], [-9.76, 0.15, 12.25], [-7.99, 1.95, 13.62], [-9.76, 4.15, 13.63], [-7.99, 5.95, 15.0], [-7.99, 1.55, 15.14], [-9.76, 1.56, 15.74], [-7.99, 3.43, 15.9], [-7.99, 4.97, 16.43], [-9.76, 5.29, 16.9], [-7.99, 0.85, 17.34], [-9.76, 1.16, 17.82], [-9.76, 2.71, 18.35], [-7.99, 4.58, 18.5], [-9.76, 4.58, 19.1], [-9.76, 0.19, 19.24], [-7.99, 1.99, 20.62], [-9.76, 4.18, 20.63], [-8.04, 6.0, 22.04], [-8.0, 1.65, 22.13], [-9.8, 1.59, 22.78], [-8.01, 3.46, 22.88], [-8.02, 5.0, 23.4], [-9.81, 5.29, 23.98], [-8.01, 0.93, 24.44], [-9.8, 1.15, 24.74], [-9.75, 2.69, 25.46], [-8.01, 4.6, 25.4], [-9.7, 4.52, 26.07], [-9.74, 0.22, 26.34], [-9.44, 4.22, 27.72], [-4.43, 1.88, 6.63], [-4.44, 5.88, 8.01], [-4.43, 1.48, 8.13], [-6.21, 1.51, 8.74], [-4.44, 3.38, 8.87], [-4.44, 4.91, 9.43], [-6.21, 5.21, 9.89], [-4.44, 0.82, 10.37], [-6.21, 1.13, 10.82], [-6.21, 2.66, 11.35], [-4.44, 4.53, 11.52], [-6.21, 4.57, 12.12], [-6.21, 0.15, 12.25], [-4.44, 1.95, 13.62], [-6.21, 4.15, 13.63], [-4.44, 5.95, 15.0], [-4.44, 1.55, 15.14], [-6.21, 1.56, 15.74], [-4.44, 3.43, 15.9], [-4.44, 4.97, 16.43], [-6.21, 5.29, 16.9], [-4.44, 0.85, 17.34], [-6.21, 1.16, 17.82], [-6.21, 2.71, 18.35], [-4.44, 4.58, 18.5], [-6.21, 4.58, 19.1], [-6.21, 0.19, 19.24], [-4.44, 1.99, 20.62], [-6.21, 4.18, 20.63], [-4.42, 5.98, 22.0], [-4.42, 1.68, 22.14], [-6.22, 1.57, 22.74], [-4.45, 3.47, 22.92], [-4.47, 5.05, 23.37], [-6.23, 5.32, 23.91], [-4.43, 0.88, 24.39], [-6.2, 1.17, 24.69], [-6.26, 2.72, 25.39], [-4.47, 4.64, 25.63], [-6.28, 4.53, 25.96], [-6.28, 0.26, 26.27], [-6.46, 4.31, 27.59], [-0.88, 1.88, 6.63], [-0.89, 5.88, 8.01], [-0.89, 1.48, 8.13], [-2.66, 1.51, 8.74], [-0.89, 3.38, 8.87], [-0.89, 4.91, 9.43], [-2.66, 5.21, 9.89], [-0.89, 0.82, 10.37], [-2.67, 1.13, 10.82], [-2.66, 2.66, 11.35], [-0.89, 4.53, 11.52], [-2.66, 4.57, 12.12], [-2.66, 0.15, 12.25], [-0.89, 1.95, 13.62], [-2.66, 4.15, 13.63], [-0.89, 5.95, 15.0], [-0.89, 1.55, 15.14], [-2.66, 1.56, 15.74], [-0.89, 3.43, 15.9], [-0.89, 4.97, 16.43], [-2.66, 5.29, 16.9], [-0.89, 0.85, 17.34], [-2.66, 1.16, 17.82], [-2.66, 2.71, 18.35], [-0.89, 4.58, 18.5], [-2.66, 4.58, 19.1], [-2.66, 0.19, 19.24], [-0.89, 1.99, 20.62], [-2.66, 4.18, 20.63], [-0.86, 5.98, 22.09], [-0.88, 1.65, 22.13], [-2.65, 1.58, 22.76], [-0.86, 3.46, 22.94], [-0.86, 5.01, 23.45], [-2.68, 5.27, 23.97], [-0.88, 0.88, 24.46], [-2.66, 1.12, 24.8], [-2.68, 2.7, 25.4], [-0.88, 4.65, 25.53], [-2.68, 4.46, 25.82], [-2.69, 0.22, 26.34], [-2.61, 4.3, 27.66], [-11.53, 1.88, 6.63], [-11.54, 5.88, 8.01], [-11.53, 1.48, 8.13], [-13.31, 1.51, 8.74], [-11.54, 3.38, 8.87], [-11.54, 4.91, 9.43], [-13.31, 5.21, 9.89], [-11.54, 0.82, 10.37], [-13.31, 1.13, 10.82], [-13.31, 2.66, 11.35], [-11.54, 4.53, 11.52], [-13.31, 4.57, 12.12], [-13.31, 0.15, 12.25], [-11.53, 1.95, 13.62], [-13.31, 4.15, 13.63], [-11.53, 5.95, 15.0], [-11.53, 1.55, 15.14], [-13.31, 1.56, 15.74], [-11.53, 3.43, 15.9], [-11.53, 4.97, 16.43], [-13.31, 5.29, 16.9], [-11.53, 0.85, 17.34], [-13.31, 1.16, 17.82], [-13.31, 2.71, 18.35], [-11.53, 4.58, 18.5], [-13.31, 4.58, 19.1], [-13.31, 0.19, 19.24], [-11.53, 1.99, 20.62], [-13.31, 4.18, 20.63], [-11.55, 5.99, 21.97], [-11.56, 1.7, 22.14], [-13.31, 1.58, 22.76], [-11.55, 3.49, 22.93], [-11.54, 5.08, 23.34], [-13.26, 5.27, 24.04], [-11.56, 0.84, 24.4], [-13.32, 1.09, 24.85], [-13.29, 2.7, 25.41], [-11.5, 4.58, 25.86], [-13.29, 4.39, 26.02], [-13.27, 0.25, 26.4], [-13.44, 4.29, 27.68], [-0.85, 2.54, 49.33], [-14.14, 5.65, 49.37], [-3.35, 4.05, 48.13], [-4.68, 1.02, 47.76], [-12.88, 0.93, 47.89], [-2.19, 2.47, 46.54], [-1.09, 5.54, 46.44], [-4.58, 3.94, 44.96], [-12.87, 4.04, 44.85], [-2.31, 5.65, 43.5], [-1.06, 2.56, 43.46], [-14.03, 5.69, 43.4], [-3.46, 4.02, 42.03], [-11.73, 3.94, 41.96], [-1.08, 5.5, 40.47], [-14.1, 2.46, 40.39], [-3.38, 1.01, 39.02], [-4.61, 4.12, 38.96], [-12.96, 4.1, 38.92], [-2.24, 5.62, 37.54], [-1.05, 2.4, 37.46], [-4.6, 0.84, 35.98], [-12.89, 0.93, 35.9], [-2.31, 2.53, 34.52], [-1.06, 5.68, 34.48], [-14.03, 2.56, 34.42], [-3.46, 0.95, 33.05], [-11.66, 0.7, 32.82], [-1.25, 2.83, 31.47], [-0.08, 6.03, 31.24], [-4.34, 3.72, 30.19], [-4.56, 6.13, 27.97], [-13.23, 1.52, 29.92], [-2.78, 2.77, 28.72], [-0.92, 6.13, 28.01], [-7.95, 5.66, 49.33], [-7.04, 2.52, 49.37], [-10.44, 0.92, 48.13], [-11.78, 4.14, 47.76], [-5.79, 4.05, 47.89], [-9.29, 5.6, 46.54], [-8.19, 2.42, 46.44], [-11.68, 0.81, 44.96], [-5.78, 0.91, 44.85], [-9.41, 2.53, 43.5], [-8.16, 5.68, 43.46], [-6.93, 2.56, 43.4], [-10.55, 0.89, 42.03], [-4.63, 0.82, 41.96], [-8.18, 2.38, 40.47], [-7.01, 5.58, 40.39], [-10.48, 4.13, 39.02], [-11.71, 1.0, 38.96], [-5.87, 0.98, 38.92], [-9.34, 2.5, 37.54], [-8.15, 5.53, 37.46], [-11.7, 3.96, 35.98], [-5.79, 4.06, 35.9], [-9.41, 5.65, 34.52], [-8.16, 2.56, 34.48], [-6.93, 5.69, 34.42], [-10.53, 3.93, 32.92], [-4.64, 4.07, 33.12], [-8.42, 4.33, 30.15], [-7.5, 1.2, 31.6], [-11.3, 2.9, 30.58], [-11.47, 5.9, 28.1], [-6.13, 2.1, 29.77], [-9.5, 1.17, 30.17], [-8.01, 1.93, 27.22]], "relaxed_positions_A": [[-7.98, 1.88, 6.63], [-7.99, 5.88, 8.01], [-7.98, 1.48, 8.13], [-9.76, 1.51, 8.74], [-7.99, 3.38, 8.87], [-7.99, 4.91, 9.43], [-9.76, 5.21, 9.89], [-7.99, 0.82, 10.37], [-9.76, 1.13, 10.82], [-9.76, 2.66, 11.35], [-7.99, 4.53, 11.52], [-9.76, 4.57, 12.12], [-9.76, 0.15, 12.25], [-7.99, 1.95, 13.62], [-9.76, 4.15, 13.63], [-7.99, 5.95, 15.0], [-7.99, 1.55, 15.14], [-9.76, 1.56, 15.74], [-7.99, 3.43, 15.9], [-7.99, 4.97, 16.43], [-9.76, 5.29, 16.9], [-7.99, 0.85, 17.34], [-9.76, 1.16, 17.82], [-9.76, 2.71, 18.35], [-7.99, 4.58, 18.5], [-9.76, 4.58, 19.1], [-9.76, 0.19, 19.24], [-7.99, 1.99, 20.62], [-9.76, 4.18, 20.63], [-7.98, 6.01, 22.08], [-7.99, 1.65, 22.13], [-9.77, 1.59, 22.77], [-7.99, 3.47, 22.89], [-7.99, 5.01, 23.44], [-9.78, 5.32, 23.99], [-7.99, 0.92, 24.47], [-9.8, 1.16, 24.72], [-9.75, 2.68, 25.46], [-8.02, 4.6, 25.45], [-9.73, 4.57, 26.06], [-9.76, 0.21, 26.34], [-9.52, 4.21, 27.72], [-4.43, 1.88, 6.63], [-4.44, 5.88, 8.01], [-4.43, 1.48, 8.13], [-6.21, 1.51, 8.74], [-4.44, 3.38, 8.87], [-4.44, 4.91, 9.43], [-6.21, 5.21, 9.89], [-4.44, 0.82, 10.37], [-6.21, 1.13, 10.82], [-6.21, 2.66, 11.35], [-4.44, 4.53, 11.52], [-6.21, 4.57, 12.12], [-6.21, 0.15, 12.25], [-4.44, 1.95, 13.62], [-6.21, 4.15, 13.63], [-4.44, 5.95, 15.0], [-4.44, 1.55, 15.14], [-6.21, 1.56, 15.74], [-4.44, 3.43, 15.9], [-4.44, 4.97, 16.43], [-6.21, 5.29, 16.9], [-4.44, 0.85, 17.34], [-6.21, 1.16, 17.82], [-6.21, 2.71, 18.35], [-4.44, 4.58, 18.5], [-6.21, 4.58, 19.1], [-6.21, 0.19, 19.24], [-4.44, 1.99, 20.62], [-6.21, 4.18, 20.63], [-4.44, 6.0, 21.98], [-4.42, 1.73, 22.15], [-6.21, 1.59, 22.78], [-4.46, 3.5, 22.89], [-4.46, 5.09, 23.35], [-6.19, 5.3, 24.01], [-4.43, 0.85, 24.39], [-6.2, 1.18, 24.72], [-6.24, 2.7, 25.47], [-4.47, 4.57, 25.86], [-6.29, 4.56, 26.06], [-6.27, 0.25, 26.31], [-6.57, 4.34, 27.71], [-0.88, 1.88, 6.63], [-0.89, 5.88, 8.01], [-0.89, 1.48, 8.13], [-2.66, 1.51, 8.74], [-0.89, 3.38, 8.87], [-0.89, 4.91, 9.43], [-2.66, 5.21, 9.89], [-0.89, 0.82, 10.37], [-2.67, 1.13, 10.82], [-2.66, 2.66, 11.35], [-0.89, 4.53, 11.52], [-2.66, 4.57, 12.12], [-2.66, 0.15, 12.25], [-0.89, 1.95, 13.62], [-2.66, 4.15, 13.63], [-0.89, 5.95, 15.0], [-0.89, 1.55, 15.14], [-2.66, 1.56, 15.74], [-0.89, 3.43, 15.9], [-0.89, 4.97, 16.43], [-2.66, 5.29, 16.9], [-0.89, 0.85, 17.34], [-2.66, 1.16, 17.82], [-2.66, 2.71, 18.35], [-0.89, 4.58, 18.5], [-2.66, 4.58, 19.1], [-2.66, 0.19, 19.24], [-0.89, 1.99, 20.62], [-2.66, 4.18, 20.63], [-0.92, 5.99, 22.1], [-0.89, 1.66, 22.14], [-2.67, 1.6, 22.77], [-0.87, 3.46, 22.92], [-0.88, 5.0, 23.46], [-2.71, 5.24, 24.03], [-0.9, 0.87, 24.45], [-2.66, 1.13, 24.79], [-2.66, 2.71, 25.41], [-0.88, 4.64, 25.53], [-2.68, 4.46, 25.89], [-2.71, 0.23, 26.35], [-2.47, 4.38, 27.75], [-11.53, 1.88, 6.63], [-11.54, 5.88, 8.01], [-11.53, 1.48, 8.13], [-13.31, 1.51, 8.74], [-11.54, 3.38, 8.87], [-11.54, 4.91, 9.43], [-13.31, 5.21, 9.89], [-11.54, 0.82, 10.37], [-13.31, 1.13, 10.82], [-13.31, 2.66, 11.35], [-11.54, 4.53, 11.52], [-13.31, 4.57, 12.12], [-13.31, 0.15, 12.25], [-11.53, 1.95, 13.62], [-13.31, 4.15, 13.63], [-11.53, 5.95, 15.0], [-11.53, 1.55, 15.14], [-13.31, 1.56, 15.74], [-11.53, 3.43, 15.9], [-11.53, 4.97, 16.43], [-13.31, 5.29, 16.9], [-11.53, 0.85, 17.34], [-13.31, 1.16, 17.82], [-13.31, 2.71, 18.35], [-11.53, 4.58, 18.5], [-13.31, 4.58, 19.1], [-13.31, 0.19, 19.24], [-11.53, 1.99, 20.62], [-13.31, 4.18, 20.63], [-11.53, 5.98, 22.01], [-11.56, 1.68, 22.14], [-13.32, 1.56, 22.75], [-11.54, 3.47, 22.9], [-11.53, 5.05, 23.38], [-13.28, 5.29, 24.0], [-11.54, 0.88, 24.38], [-13.3, 1.1, 24.8], [-13.32, 2.68, 25.4], [-11.49, 4.56, 25.69], [-13.28, 4.41, 25.99], [-13.2, 0.22, 26.33], [-13.38, 4.3, 27.64], [-1.09, 2.04, 49.38], [-14.38, 5.15, 49.42], [-3.58, 3.55, 48.18], [-4.92, 0.52, 47.81], [-13.12, 0.43, 47.94], [-2.42, 1.98, 46.59], [-1.33, 5.05, 46.49], [-4.82, 3.44, 45.02], [-13.11, 3.54, 44.9], [-2.55, 5.16, 43.55], [-1.3, 2.06, 43.51], [-14.26, 5.19, 43.45], [-3.69, 3.52, 42.08], [-11.97, 3.44, 42.01], [-1.32, 5.0, 40.52], [-14.34, 1.96, 40.44], [-3.62, 0.51, 39.07], [-4.85, 3.63, 39.01], [-13.2, 3.61, 38.97], [-2.47, 5.13, 37.59], [-1.29, 1.91, 37.51], [-4.84, 0.34, 36.03], [-13.12, 0.44, 35.95], [-2.55, 2.03, 34.57], [-1.3, 5.18, 34.53], [-14.26, 2.07, 34.47], [-3.63, 0.4, 33.05], [-11.74, 0.5, 32.85], [-1.44, 2.13, 31.56], [0.5, 6.12, 30.68], [-4.28, 3.66, 30.22], [-4.51, 6.12, 28.0], [-13.02, 2.13, 29.92], [-2.7, 2.81, 28.7], [-0.83, 6.3, 27.87], [-8.19, 5.17, 49.38], [-7.28, 2.03, 49.42], [-10.68, 0.43, 48.18], [-12.01, 3.65, 47.81], [-6.02, 3.56, 47.94], [-9.52, 5.1, 46.59], [-8.42, 1.92, 46.49], [-11.92, 0.32, 45.02], [-6.01, 0.42, 44.9], [-9.64, 2.03, 43.55], [-8.39, 5.18, 43.51], [-7.16, 2.07, 43.45], [-10.79, 0.4, 42.08], [-4.87, 0.32, 42.01], [-8.42, 1.88, 40.52], [-7.24, 5.09, 40.44], [-10.72, 3.63, 39.07], [-11.95, 0.5, 39.01], [-6.1, 0.48, 38.97], [-9.57, 2.0, 37.59], [-8.39, 5.03, 37.51], [-11.93, 3.47, 36.03], [-6.02, 3.56, 35.95], [-9.64, 5.16, 34.57], [-8.39, 2.06, 34.53], [-7.16, 5.19, 34.47], [-10.95, 3.55, 33.17], [-4.94, 3.43, 33.11], [-8.02, 4.5, 29.78], [-7.3, 1.07, 31.62], [-10.9, 3.15, 30.7], [-11.49, 5.89, 28.28], [-6.1, 2.06, 29.73], [-9.42, 1.14, 30.41], [-8.05, 1.9, 27.19]], "largest_force_eV_per_A": 0.061}, "notes_on_the_results": {"warnings": ["The joined cell has next to no gap in r²SCAN, so the offsets depend on how the states there are filled.", "The joined cell has rearranged, moving an atom of As in Sr₃As₄ by 2.9 Å, and another search could end elsewhere.", "The crystals have begun to react or mix, and the values include that. These atoms have lost at least half of their shortest bonds to their own crystal, and are bonded to the other: 1 Sr of Sr₃As₄ (from As to O)."]}, "run_times": ["structure search with the learned potential PET-MAD and D3 (238 atoms): 1,174 s on 16 vCPUs (AMD EPYC).", "r²SCAN+rVV10 potentials and edges of a bulk crystal in our DFT code, 2 runs (14 atoms): 6 to 22 s each on 16 vCPUs (AMD EPYC).", "HSE06 band edges of a bulk crystal in our DFT code, 2 runs (14 atoms): 11 to 25 s each on 16 vCPUs (AMD EPYC).", "r²SCAN+rVV10 relaxation of a slab in our DFT code, 3 runs (70 to 238 atoms): 169 to 3,784 s each on 16 vCPUs (AMD EPYC).", "r²SCAN+rVV10 single point of a slab in our DFT code, 3 runs (70 to 238 atoms): 96 to 694 s each on 16 vCPUs (AMD EPYC)."]}